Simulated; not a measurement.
{"formula": "NaBr11", "space_group": "P-1", "property": "Bader charges", "method": {"name": "r²SCAN+rVV10, with Bader's analysis of the density", "program": "our DFT code", "known_error": "In our tests on over 100 crystals, our DFT code's and VASP's mean charges of an element differed by 0.01 e in the median, and by about 0.3 e at most, in perchlorates, where our DFT code's match a calculation with all the electrons."}, "notes": ["Sites are numbered by element in the order of the structure's list, and are given only where an element's atoms differ by 0.05 e or more.", "A Bader charge is not an oxidation state: in a salt it's usually smaller, and in an alloy it also counts how the atoms share the space.", "Our own script averages the atoms' charges, and gives any maximum of the density on a bond between two like atoms of a non-metal or metalloid to those atoms.", "The remaining notes are on the crystal's structure and ground state.", "The gap of a halide in r²SCAN+rVV10 is typically 25 to 35% too narrow, by our tests."], "values": {"mean_charges_e": {"Na": 0.87, "Br": -0.08}, "charges_of_unlike_sites_e": {"Br1": 0.04, "Br2": -0.02, "Br3": -0.11, "Br4": -0.16, "Br5": -0.08, "Br6": -0.1}, "mean_basin_volumes_Å3": {"Na": 9.4, "Br": 33.5}}, "structure": {"cell": {"a": 6.993, "b": 7.003, "c": 8.521, "alpha": 72.12, "beta": 74.46, "gamma": 78.12}, "sites": [["Na", "1a", 0, 0, 0], ["Br", "1h", 0.5, 0.5, 0.5], ["Br", "2i", 0.0432, 0.7527, 0.3322], ["Br", "2i", 0.0706, 0.6298, 0.8822], ["Br", "2i", 0.2446, 0.9814, 0.6055], ["Br", "2i", 0.3499, 0.487, 0.2632], ["Br", "2i", 0.4409, 0.9963, 0.8824]], "relaxed_in": "r²SCAN+rVV10", "starting_structure": "a guess, made by putting other elements into another crystal's structure, and relaxing or resizing it with learned potentials"}, "ground_state": {"method": "r²SCAN+rVV10", "program": "our DFT code", "energy_above_hull_meV_per_atom": 8, "magnetic_order": "none"}, "notes_on_the_results": {"notes": ["The remaining notes are on the crystal's structure and ground state.", "The crystal's relaxation began in space group P1 with 12 atoms in the primitive cell, and ended within 0.03 Å of the higher symmetry of space group P-1."]}, "run_times": {"this_property": ["Our DFT code, r²SCAN+rVV10 single point with Bader charges (12 atoms, 120 k-points): 16 s on 16 vCPUs (AMD EPYC)."]}}